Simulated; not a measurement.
{"formula": "Y6PtSe4", "space_group": "Cmcm", "property": "plasma frequency and Fermi velocity", "method": {"name": "r²SCAN", "program": "The DFT code and BoltzTraP2 26.3.1", "known_error": "In our tests on 28 metals, its plasma frequencies missed the measured ones by 13% in the median and were mostly too high, most of all in the magnets Fe and FeSn, at 1.7 and 2.6 times the measured."}, "notes": ["BoltzTraP2 interpolated the bands from 510 irreducible k-points. The sums over the Fermi surface are at 300 K, without spin–orbit coupling. The plasma frequency is Drude's, unscreened. All electrons are taken to have one mean free path λ, which isn't calculated. Correlations that make electrons heavier are left out."], "structure": {"cell": {"a": 3.959, "b": 13.34, "c": 20.759}, "sites": [["Y", "4a", 0, 0, 0], ["Y", "4c", 0, 0.1758, 0.25], ["Y", "8f", 0, 0.2719, 0.595], ["Y", "8f", 0, 0.4363, 0.1694], ["Pt", "4c", 0, 0.8315, 0.25], ["Se", "8f", 0, 0.082, 0.1249], ["Se", "8f", 0, 0.3575, 0.0379]], "relaxed_in": "r²SCAN", "starting_structure": "a guess, made by putting other elements into another crystal's structure, and relaxing or resizing it with learned potentials"}, "values": {"plasma_frequency_eV": 2.24, "rms_fermi_velocity_1e5_m_per_s": 3.54, "resistivity_times_mean_free_path_1e-16_ohm_m2": 36.8, "lowest_plasma_frequency_eV": 1.96, "highest_plasma_frequency_eV": 2.61, "resistivity_times_mean_free_path_along_best_axis_1e-16_ohm_m2": 28.1, "resistivity_times_mean_free_path_along_worst_axis_1e-16_ohm_m2": 50.8}, "ground_state": {"method": "r²SCAN", "program": "dft", "energy_above_hull_meV_per_atom": 18, "magnetic_order": "none"}, "notes_on_the_results": {"notes": ["The plasma frequency is 2.61 eV along a, 2.09 along c and 1.96 along b, with a root mean square of 2.24. On their own k-mesh, these sums have 0.38 states per eV and atom at the Fermi level.", "The resistivity times λ is 28.1 × 10⁻¹⁶ Ω m² along a, 38.0 along c and 50.8 along b, with a harmonic mean of 36.8."]}, "run_times": {"this_property": ["r²SCAN single point with band energies, 7 runs (22 atoms, 80 k-points): from 12 s (bands at 44 k-points) to 96 s (bands at 226 k-points) on 16 vCPUs, summing to 7.0 min.", "BoltzTraP2, band interpolation and Boltzmann transport, 4 runs (22 atoms, 10 bands): from 2 s (44 irreducible k-points) to 4 s (510 irreducible k-points) on 4 vCPUs (AMD EPYC), summing to 10 s.", "Together these used 1.9 vCPU-hours."]}}